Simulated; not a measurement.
{"formula": "Rb2PbSi3O9", "space_group": "P6_3/m", "property": "Bader charges", "method": {"name": "r²SCAN, with Bader's analysis of the density", "program": "our DFT code", "known_error": "In our tests on over 100 crystals, our DFT code's and VASP's mean charges of an element differed by 0.01 e in the median, and by about 0.3 e at most, in perchlorates, where our DFT code's match a calculation with all the electrons."}, "notes": ["Sites are numbered by element in the order of the structure's list, and are given only where an element's atoms differ by 0.05 e or more.", "A Bader charge is not an oxidation state: in a salt it's usually smaller, and in an alloy it also counts how the atoms share the space.", "Our own script averages the atoms' charges, and gives any maximum of the density on a bond between two like atoms of a non-metal or metalloid to those atoms.", "The values leave out spin–orbit coupling.", "The remaining notes are on the crystal's structure and ground state.", "The gap in r²SCAN is typically 20 to 30% too narrow, by our tests."], "values": {"mean_charges_e": {"Rb": 0.89, "Pb": 2.37, "Si": 3.32, "O": -1.57}, "charges_of_unlike_sites_e": {"O1": -1.69, "O2": -1.5}, "mean_basin_volumes_Å3": {"Rb": 25.6, "Pb": 13.1, "Si": 2.8, "O": 16.7}}, "structure": {"cell": {"a": 7.096, "c": 10.231}, "sites": [["Rb", "4f", "1/3", "2/3", 0.0584], ["Pb", "2b", 0, 0, 0], ["Si", "6h", 0.3892, 0.1348, 0.25], ["O", "6h", 0.4936, 0.4005, 0.25], ["O", "12i", 0.0278, 0.7634, 0.6158]], "relaxed_in": "r²SCAN", "starting_structure": "a guess, made by putting other elements into another crystal's structure, and relaxing or resizing it with learned potentials"}, "ground_state": {"method": "r²SCAN", "program": "our DFT code", "energy_above_hull_meV_per_atom": 0, "magnetic_order": "none"}, "run_times": {"this_property": ["Our DFT code, r²SCAN single point with Bader charges (30 atoms, 108 k-points): 12 s on 16 vCPUs (Intel Xeon)."]}}